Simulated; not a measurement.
{"subject": "Diffusion of Cu along the coincidence interface of Ru(0001) with Ta-terminated WC-type TaN(0001)", "series": ["Solutes and the host's own atoms diffusing along the coincidence interface of Ru(0001) with Ta-terminated WC-type TaN(0001), in which the moving element changes", "Diffusion of Cu along interfaces of Ru (hcp), in which the liner or cap changes"], "method": "Plane-wave PAW r²SCAN, at a cutoff of 510 eV, with no spin–orbit coupling, zero-point energy, tunnelling or entropy. The periodic cell has 187 sites and one defect, 10.8 Å from its images. Its size is fixed, as are the atoms at its second interface, 13.0 Å away through the Ru and 10.9 Å on the other side. The perfect crystal's cell has 96 sites, and meshes that are about as dense. A learned potential proposed the defect's forms and the hops between them, some of several atoms at once, from 4.5 Å into the Ru, where heights are negative, to 1.0 Å beyond the interface. The guest wasn't tried on the sites of the TaN or inside that, where it may lie lower. An optimiser of ours then relaxed on r²SCAN's forces the forms that might be lowest, and the forms and saddles of the lowest routes, aiming at 0.03 eV/Å, on 4 k-points and with a Gaussian smearing of 0.25 eV. Those runs had no spin. It passed by those of the host's hops that the potential, corrected by the case's DFT results, put about 0.3 eV or more under their route's top. Hops in which atoms pass from site to site in a ring round the cell were left out. Each relaxed hop was traced from end to end, in steps that move no atom by more than about 1 Å, so a short one may have no points but its ends and its top. No frequencies were calculated. Each energy is a single point on 25 k-points, with a search for lower electronic states, extrapolated from a smearing of 0.15 eV. There the program solves a few k-points and interpolates to the rest, and the search's trials take a coarser mesh. The other methods are such single points on r²SCAN's deciding structures, on 25 k-points, scaled to their own volume of Ru: PBEsol (480 eV, lengths × 0.9954) and RPBE (480 eV, lengths × 1.0116). Lengths, charges and moments are r²SCAN's. A route is a chain of hops that carries Cu on without end, at least partly along the named direction, and its migration barrier is its highest point over that defect's lowest form. A guest and its vacancy or extra atom travel together, within about half the cell's width, so routes on which they part are left out. Each activation energy counts from the lowest state in its own cell, so where the interface binds the mover it can have a higher one than the crystal and still carry more. An activation energy adds the cost of forming that defect from the lowest state of Cu in the same cell, with the host's atoms taken from or given to the perfect crystal.", "known_errors": "In random cases without a gap, a second search, twice as hard and on another potential, changed the easiest direction's value by 0.03 eV on average (2% of the mean value), and by over 0.1 eV in 4 of 32, and the other direction's by 0.02 eV on average (1% of the mean value), and by over 0.1 eV in 3 of 32. In tests, mostly of metals' grain boundaries, a new search in a cell of about twice the area changed the easiest direction's value by 0.15 eV on average (8% of the mean value), and by over 0.1 eV in 7 of 12, and the other direction's by 0.13 eV on average (6% of the mean value), and by over 0.1 eV in 3 of 11. One ordered boundary or interface at 0 K isn't a real one, which is more disordered and has many routes.", "lab_check": "This sort missed its lab check, of activation energies along wires' interfaces. Differences between liners or caps were off by 0.39 eV, or 128% of their measured size. Real liners and caps are often amorphous, and ours are crystals.", "clean_interface": {"method": "r²SCAN", "surface_cells_of_wire_and_partner": [16, 13], "angle_between_their_shortest_lattice_vectors_deg": 13.9, "wire_strain_percent": 0, "partner_principal_strains_percent": [2.2, 2.2], "wire_thickness_A": 13.0, "partner_thickness_A": 10.9, "wire_atoms_in_a_full_layer": 16, "wire_atoms_added_at_the_interface": 0, "wires_outer_layers": [{"atoms": 16, "spacing_from_the_partners_first_layer_A": 2.29}], "pairs_across_the_interface": {"Ru-N": {"shortest_A": 3.73}, "Ru-Ta": {"shortest_A": 2.5, "within_3.79_A": {"pairs_per_nm2": 53.3, "mean_A": 3.03}}}, "work_of_separation_J_m2": 5.61, "work_of_parting_one_layer_within_the_wire_J_m2": 4.87, "found_by": "learned potentials' searches over translations and the number of the wire's atoms, with the lowest forms relaxed in r²SCAN. The orientation and termination were chosen, and the interface was kept sharp."}, "doubts": ["Some of these results are doubtful; see the notes after them."], "in_the_perfect_crystal": [{"defect": "Cu on a site", "searched": {"PET-MAD": {"starts": 5, "forms": 1}, "r²SCAN": {"forms": 1}}, "forms": [{"form": "A", "Cu": {"neighbours_A": {"Ru": [2.65, 2.65, 2.65, 2.65, 2.65, 2.65, 2.71, 2.71, 2.71, 2.71, 2.71, 2.71]}, "next_atom_beyond_those_A": 3.78, "Voronoi_volume_A3": 13.6, "from_the_nearest_Ru_site_A": 0.0, "Bader_charge_e": 0.07}, "over_the_lowest_form_eV": {"r²SCAN": 0.0}}], "lowest_form_over_the_lowest_state_of_Cu_here_eV": {"r²SCAN": 0.0, "PBEsol": 0.0, "RPBE": 0.0}}, {"defect": "Cu in place of Ru, with one Ru vacancy", "searched": {"PET-MAD": {"starts": 40, "forms": 9, "paths": 29}, "r²SCAN": {"forms": 6, "paths": 2, "further_tops_looked_at": 2}}, "forms": [{"form": "A", "Cu": {"neighbours_A": {"Ru": [2.62, 2.62, 2.65, 2.67, 2.67, 2.67, 2.67, 2.7, 2.7, 2.72, 2.72]}, "next_atom_beyond_those_A": 3.76, "Voronoi_volume_A3": 14.6, "from_the_nearest_Ru_site_A": 0.03, "Bader_charge_e": 0.06}, "emptiest_Ru_site_before_it_was_emptied": {"neighbours_A": {"Ru": [2.64, 2.64, 2.64, 2.64, 2.64, 2.64, 2.7, 2.7, 2.7, 2.7, 2.7, 2.7]}, "next_atom_beyond_those_A": 3.78, "Voronoi_volume_A3": 13.5}, "nearest_atom_to_that_site_now_A": 2.61, "Cu_to_that_A": 2.62, "over_the_lowest_form_eV": {"r²SCAN": 0.0}}, {"form": "B", "Cu": {"neighbours_A": {"Ru": [2.64, 2.64, 2.64, 2.64, 2.65, 2.65, 2.69, 2.7, 2.71, 2.72, 2.76]}, "next_atom_beyond_those_A": 3.75, "Voronoi_volume_A3": 14.6, "from_the_nearest_Ru_site_A": 0.02, "Bader_charge_e": 0.05}, "emptiest_Ru_site_before_it_was_emptied": {"neighbours_A": {"Ru": [2.64, 2.64, 2.64, 2.64, 2.64, 2.64, 2.7, 2.7, 2.7, 2.7, 2.7, 2.7]}, "next_atom_beyond_those_A": 3.78, "Voronoi_volume_A3": 13.5}, "nearest_atom_to_that_site_now_A": 2.61, "Cu_to_that_A": 2.69, "over_the_lowest_form_eV": {"r²SCAN": 0.03}}], "lowest_form_over_the_lowest_state_of_Cu_here_eV": {"r²SCAN": 2.62, "PBEsol": 2.84, "RPBE": 2.45}, "main_hops": [{"hop": 1, "between_forms": ["A", "A"], "atoms_that_move_A": [["Cu", 2.59]], "Cu_at_the_top": {"neighbours_A": {"Ru": [2.42, 2.42, 2.42, 2.42]}, "next_atom_beyond_those_A": 2.97, "Voronoi_volume_A3": 17.1, "Bader_charge_e": 0.15}, "top_over_its_two_ends_eV": {"r²SCAN": [1.29, 1.29]}, "top_over_the_lowest_form_eV": {"r²SCAN": 1.29}}, {"hop": 2, "between_forms": ["A", "B"], "atoms_that_move_A": [["Ru", 2.6]], "Ru_at_the_top": {"neighbours_A": {"Ru": [2.42, 2.45, 2.46], "Cu": [2.48]}, "next_atom_beyond_those_A": 2.92, "Voronoi_volume_A3": 17.2, "Bader_charge_e": 0.05}, "top_over_its_two_ends_eV": {"r²SCAN": [2.12, 2.09]}, "top_over_the_lowest_form_eV": {"r²SCAN": 2.12}}], "lowest_route_in_any_direction": {"hops_in_a_repeat": 6, "repeat_A": 4.26, "highest_hop": 2, "migration_barrier_eV": {"r²SCAN": 2.12, "PBEsol": 2.18, "RPBE": 1.98}}}, {"defect": "Cu as an interstitial, or on a site beside an interstitial Ru atom", "not_calculated": "The learned potential put this defect's forms, and any routes that it found, over 1 eV above another's."}], "at_the_interface": [{"defect": "Cu on a site", "searched": {"PET-MAD": {"starts": 28, "forms": 12}, "r²SCAN": {"forms": 5}}, "forms": [{"form": "A", "Cu": {"height_A": -1.36, "neighbours_A": {"Ta": [2.48], "Ru": [2.51, 2.55, 2.56, 2.62, 2.63, 2.66, 2.66, 2.7, 2.73]}, "next_atom_beyond_those_A": 3.63, "Voronoi_volume_A3": 13.7, "from_the_nearest_Ru_site_A": 0.18, "Bader_charge_e": -0.15}, "over_the_lowest_form_eV": {"r²SCAN": 0.0}}], "lowest_form_over_the_lowest_state_of_Cu_here_eV": {"r²SCAN": 0.0, "PBEsol": 0.0, "RPBE": 0.0}}, {"defect": "Cu in place of Ru, with one Ru vacancy", "searched": {"PET-MAD": {"starts": 292, "forms": 268, "paths": 341}, "r²SCAN": {"forms": 18, "paths": 8, "further_tops_looked_at": 6}}, "forms": [{"form": "A", "Cu": {"height_A": -1.3, "neighbours_A": {"Ta": [2.49], "Ru": [2.54, 2.55, 2.6, 2.63, 2.66, 2.67, 2.69, 2.84]}, "next_atom_beyond_those_A": 3.48, "Voronoi_volume_A3": 15.2, "from_the_nearest_Ru_site_A": 0.13, "Bader_charge_e": -0.14}, "emptiest_Ru_site_before_it_was_emptied": {"height_A": -1.25, "neighbours_A": {"Ta": [2.5], "Ru": [2.56, 2.6, 2.63, 2.64, 2.64, 2.64, 2.71, 2.73, 2.79]}, "next_atom_beyond_those_A": 3.45, "Voronoi_volume_A3": 14.2}, "nearest_atom_to_that_site_now_A": 2.29, "Cu_to_that_A": 2.51, "over_the_lowest_form_eV": {"r²SCAN": 0.0}}, {"form": "B", "Cu": {"height_A": -1.1, "neighbours_A": {"Ru": [2.6, 2.62, 2.63, 2.65, 2.67, 2.67, 2.69, 2.82, 2.87], "Ta": [2.72, 2.8, 3.0]}, "next_atom_beyond_those_A": 3.74, "Voronoi_volume_A3": 14.2, "from_the_nearest_Ru_site_A": 0.12, "Bader_charge_e": -0.12}, "emptiest_Ru_site_before_it_was_emptied": {"height_A": -1.25, "neighbours_A": {"Ta": [2.5], "Ru": [2.56, 2.6, 2.63, 2.64, 2.64, 2.64, 2.71, 2.73, 2.79]}, "next_atom_beyond_those_A": 3.45, "Voronoi_volume_A3": 14.2}, "nearest_atom_to_that_site_now_A": 2.27, "Cu_to_that_A": 4.5, "over_the_lowest_form_eV": {"r²SCAN": 0.09}}, {"form": "C", "Cu": {"height_A": -1.11, "neighbours_A": {"Ru": [2.6, 2.62, 2.63, 2.65, 2.66, 2.66, 2.69, 3.01], "Ta": [2.68, 2.79, 3.04]}, "next_atom_beyond_those_A": 3.71, "Voronoi_volume_A3": 15.2, "from_the_nearest_Ru_site_A": 0.09, "Bader_charge_e": -0.18}, "emptiest_Ru_site_before_it_was_emptied": {"height_A": -1.11, "neighbours_A": {"Ru": [2.63, 2.63, 2.65, 2.65, 2.65, 2.67, 2.69, 2.74, 2.85], "Ta": [2.74, 2.75, 3.14]}, "next_atom_beyond_those_A": 3.76, "Voronoi_volume_A3": 14.3}, "nearest_atom_to_that_site_now_A": 2.55, "Cu_to_that_A": 2.58, "over_the_lowest_form_eV": {"r²SCAN": 1.11}}, {"form": "D", "Cu": {"height_A": -1.11, "neighbours_A": {"Ru": [2.61, 2.62, 2.62, 2.64, 2.66, 2.67, 2.76, 2.88], "Ta": [2.72, 2.73, 3.03]}, "next_atom_beyond_those_A": 3.75, "Voronoi_volume_A3": 15.1, "from_the_nearest_Ru_site_A": 0.08, "Bader_charge_e": -0.18}, "emptiest_Ru_site_before_it_was_emptied": {"height_A": -1.11, "neighbours_A": {"Ru": [2.63, 2.63, 2.65, 2.65, 2.65, 2.67, 2.69, 2.74, 2.85], "Ta": [2.74, 2.75, 3.14]}, "next_atom_beyond_those_A": 3.76, "Voronoi_volume_A3": 14.3}, "nearest_atom_to_that_site_now_A": 2.52, "Cu_to_that_A": 2.71, "over_the_lowest_form_eV": {"r²SCAN": 1.19}}], "lowest_form_over_the_lowest_state_of_Cu_here_eV": {"r²SCAN": 1.48, "PBEsol": 1.6, "RPBE": 1.38}, "main_hops": [{"hop": 1, "between_forms": ["C", "D"], "atoms_that_move_A": [["Cu", 2.65]], "Cu_at_the_top": {"height_A": -1.01, "neighbours_A": {"Ru": [2.44, 2.45, 2.52], "Ta": [2.47]}, "next_atom_beyond_those_A": 2.94, "Voronoi_volume_A3": 17.8, "Bader_charge_e": -0.12}, "top_over_its_two_ends_eV": {"r²SCAN": [1.27, 1.19]}, "top_over_the_lowest_form_eV": {"r²SCAN": 2.39}}], "lowest_route_along_[2-1-10]": {"hops_in_a_repeat": 17, "repeat_A": {"[2-1-10]": 5.41, "[01-10]": 9.37}, "highest_hop": 1, "migration_barrier_eV": {"r²SCAN": 2.39, "PBEsol": 2.5, "RPBE": 2.21}}, "lowest_route_along_[01-10]": {"hops_in_a_repeat": 17, "repeat_A": {"[2-1-10]": 5.41, "[01-10]": 9.37}, "highest_hop": 1, "migration_barrier_eV": {"r²SCAN": 2.39, "PBEsol": 2.5, "RPBE": 2.21}}}, {"defect": "Cu as an interstitial, or on a site beside an interstitial Ru atom", "not_calculated": "The learned potential put this defect's forms, and any routes that it found, over 1 eV above another's."}], "result": {"in the perfect crystal": {"carried_in_r²SCAN_by": "Cu in place of Ru, with one Ru vacancy", "activation_energy_eV": {"r²SCAN": 4.74, "PBEsol": 5.02, "RPBE": 4.43}}, "along [2-1-10]": {"carried_in_r²SCAN_by": "Cu in place of Ru, with one Ru vacancy", "activation_energy_eV": {"r²SCAN": 3.86, "PBEsol": 4.1, "RPBE": 3.59}}, "along [01-10]": {"carried_in_r²SCAN_by": "Cu in place of Ru, with one Ru vacancy", "activation_energy_eV": {"r²SCAN": 3.86, "PBEsol": 4.1, "RPBE": 3.59}}, "easiest_top_over_the_lowest_state_in_the_perfect_crystal_eV": {"r²SCAN": 3.12, "PBEsol": 3.35, "RPBE": 2.94}, "easiest_direction_less_the_perfect_crystal_eV": {"r²SCAN": -0.88, "PBEsol": -0.92, "RPBE": -0.85}, "with_the_segregation_energy_counted": {"about": "That difference plus the segregation energy is the change in the activation energy of the flux of Cu, while it's dilute and in equilibrium with the perfect crystal. A strongly bound one soon fills its sites, and then gains less.", "easiest_direction_less_the_perfect_crystal_eV": {"r²SCAN": -1.62, "PBEsol": -1.67, "RPBE": -1.49}, "agreement": "The methods agree on the sign. In r²SCAN, PBEsol and RPBE that flux has a lower activation energy along the interface. They span 0.18 eV, or 11% of the largest."}, "log10_rates": {"about": "The common logarithm of (kT/h) exp(−E/kT), per second, with that activation energy as E. The prefactor is assumed, and entropies and correlation are left out, so it may be off by a few powers of ten.", "at_100_C": {"easiest direction": {"r²SCAN": -39.2, "PBEsol": -42.5, "RPBE": -35.6, "spread": 6.9}, "perfect crystal": {"r²SCAN": -51.1, "PBEsol": -54.9, "RPBE": -46.9, "spread": 8.0}}, "at_400_C": {"easiest direction": {"r²SCAN": -15.8, "PBEsol": -17.5, "RPBE": -13.7, "spread": 3.8}, "perfect crystal": {"r²SCAN": -22.3, "PBEsol": -24.4, "RPBE": -20.0, "spread": 4.4}}}}, "structures": {"of": "Cu in place of Ru, with one Ru vacancy, at the interface, relaxed in r²SCAN", "cell_A": [[10.8172, 0.0, 0.0], [-5.4086, 9.368, 0.0], [-5.4086, 3.1227, 23.8692]], "interface_at_z_A": 11.93, "symbols": "N N N N N N N N N N N N N Ta Ta Ta Ta Ta Ta Ta Ta Ta Ta Ta Ta Ta Ru Ru Ru Ru Ru Ru Ru Ru Ru Ru Ru Ru Ru Ru Ru Ru Ta Ta Ta Ta Ta Ta Ta Ta Ta Ta Ta Ta Ta N N N N N N N N N N N N N Ta Ta Ta Ta Ta Ta Ta Ta Ta Ta Ta Ta Ta N N N N N N N N N N N N N Ta Ta Ta Ta Ta Ta Ta Ta Ta Ta Ta Ta Ta Ru Ru Ru Ru Ru Ru Ru Ru Ru Ru Ru Ru Ru Ru Ru Ru Ru Ru Ru Ru Ru Ru Ru Ru Ru Ru Ru Ru Ru Ru Ru Ru Ru Ru Ru Ru Ru Ru Ru Ru Ru Ru Ru Ru Ru Ru Ru Ru Ru Ru Ru Ru Ru Ru Ru Ru Ru Ru Ru Ru Ru Ru Ru Ru Ru Ru Ru Ru Ru Ru Ru Ru Ru Ru Ru Ru Ru Ru Cu", "lowest_form_A": [[-4.16, 4.31, 20.25], [-6.24, 6.51, 20.22], [3.75, 3.62, 20.25], [2.49, 8.67, 20.22], [1.67, 5.8, 20.26], [0.85, 2.87, 20.22], [0.4, 10.81, 20.25], [-0.45, 7.92, 20.26], [-1.23, 5.02, 20.26], [-7.48, 11.51, 20.22], [-2.53, 10.08, 20.22], [-3.35, 7.19, 20.22], [-5.41, 9.37, 20.2], [-2.44, 3.79, 21.71], [-4.62, 5.99, 21.71], [5.4, 3.12, 21.71], [-6.66, 8.22, 21.67], [3.34, 5.36, 21.71], [-2.89, 11.74, 21.71], [-8.73, 10.37, 21.71], [1.23, 7.56, 21.71], [0.52, 4.52, 21.71], [-5.78, 11.02, 21.67], [-0.91, 9.58, 21.71], [-1.76, 6.65, 21.71], [-3.8, 8.86, 21.67], [-4.06, 8.63, 0.07], [-0.05, 1.54, 0.07], [-1.35, 3.87, 0.1], [-2.65, 6.15, 0.1], [-1.39, 8.6, 0.1], [2.66, 1.69, 0.11], [1.4, 4.0, 0.1], [-0.0, 6.24, 0.09], [1.24, 8.59, 0.1], [5.3, 1.58, 0.25], [4.12, 3.98, 0.25], [2.72, 6.27, 0.1], [4.09, 8.56, 0.07], [8.02, 1.46, 0.11], [6.79, 3.8, 0.25], [5.54, 6.21, 0.11], [-2.48, 3.75, 13.09], [-4.62, 5.96, 13.07], [5.4, 3.07, 13.1], [-6.67, 8.19, 13.08], [3.34, 5.31, 13.09], [2.51, 2.33, 13.07], [2.07, 10.3, 13.06], [1.23, 7.42, 12.91], [0.47, 4.47, 13.05], [-5.78, 10.99, 13.09], [-0.91, 9.51, 13.05], [-1.76, 6.62, 13.07], [-3.79, 8.83, 13.09], [-4.17, 4.28, 14.54], [4.58, 6.48, 14.56], [3.74, 3.57, 14.54], [2.47, 8.62, 14.5], [1.66, 5.73, 14.49], [0.85, 2.84, 14.54], [0.39, 10.76, 14.52], [-0.43, 7.86, 14.48], [-1.25, 4.99, 14.53], [-2.08, 2.1, 14.56], [-2.52, 10.04, 14.56], [-3.35, 7.16, 14.56], [-5.42, 9.34, 14.57], [-2.5, 3.8, 15.96], [-4.58, 5.98, 15.95], [5.4, 3.09, 15.95], [-6.67, 8.14, 15.95], [3.32, 5.26, 15.95], [2.49, 2.38, 15.95], [2.06, 10.29, 15.94], [1.23, 7.41, 15.9], [0.41, 4.54, 15.93], [-5.83, 11.02, 15.96], [-0.85, 9.57, 15.94], [-1.67, 6.69, 15.94], [-3.75, 8.86, 15.96], [-4.16, 4.3, 17.39], [-6.25, 6.47, 17.39], [3.74, 3.59, 17.39], [2.47, 8.62, 17.37], [1.65, 5.76, 17.38], [0.83, 2.87, 17.38], [0.4, 10.78, 17.39], [-0.42, 7.9, 17.37], [-1.25, 5.02, 17.39], [-7.5, 11.5, 17.39], [-2.5, 10.07, 17.39], [-3.33, 7.18, 17.39], [-5.42, 9.35, 17.38], [-2.5, 3.82, 18.83], [-4.58, 5.99, 18.82], [5.4, 3.11, 18.83], [-6.67, 8.16, 18.81], [3.32, 5.28, 18.82], [-2.92, 11.76, 18.82], [-8.75, 10.32, 18.82], [1.24, 7.44, 18.82], [0.42, 4.56, 18.83], [-5.83, 11.04, 18.81], [-0.85, 9.59, 18.82], [-1.67, 6.7, 18.83], [-3.75, 8.87, 18.81], [-5.41, 9.38, 2.25], [-1.38, 2.32, 2.26], [-2.69, 4.68, 2.28], [-4.04, 7.06, 2.28], [-2.72, 9.42, 2.26], [1.32, 2.37, 2.27], [-0.0, 4.7, 2.23], [-1.36, 7.05, 2.22], [-0.02, 9.38, 2.27], [4.02, 2.39, 2.33], [2.72, 4.72, 2.27], [1.36, 7.04, 2.23], [2.71, 9.35, 2.27], [6.75, 2.31, 2.33], [5.45, 4.72, 2.33], [4.1, 7.04, 2.26], [4.06, 8.61, 4.4], [8.12, 1.57, 4.39], [6.77, 3.93, 4.42], [5.43, 6.29, 4.4], [-4.05, 8.63, 4.39], [-0.01, 1.59, 4.39], [-1.35, 3.92, 4.38], [-2.69, 6.28, 4.38], [-1.36, 8.62, 4.39], [2.69, 1.6, 4.39], [1.35, 3.94, 4.38], [0.0, 6.28, 4.35], [1.35, 8.61, 4.37], [5.4, 1.59, 4.42], [4.06, 3.95, 4.42], [2.71, 6.28, 4.38], [2.71, 9.4, 6.56], [6.77, 2.39, 6.56], [5.42, 4.74, 6.56], [4.06, 7.06, 6.56], [-5.4, 9.41, 6.55], [-1.36, 2.38, 6.54], [-2.7, 4.74, 6.54], [-4.04, 7.08, 6.56], [-2.7, 9.43, 6.55], [1.34, 2.39, 6.55], [-0.01, 4.73, 6.51], [-1.34, 7.08, 6.53], [0.02, 9.42, 6.54], [4.05, 2.39, 6.56], [2.71, 4.74, 6.54], [1.37, 7.07, 6.52], [4.09, 8.61, 8.68], [8.12, 1.6, 8.67], [6.78, 3.98, 8.67], [5.46, 6.31, 8.68], [-4.03, 8.66, 8.68], [-0.02, 1.61, 8.67], [-1.36, 3.94, 8.63], [-2.66, 6.34, 8.66], [-1.33, 8.7, 8.66], [2.68, 1.64, 8.66], [1.32, 3.97, 8.6], [0.03, 6.32, 8.59], [1.37, 8.58, 8.64], [5.41, 1.65, 8.68], [4.05, 3.97, 8.67], [2.67, 6.31, 8.7], [2.72, 9.3, 10.8], [6.75, 2.47, 10.83], [5.44, 4.72, 10.81], [4.08, 7.0, 10.82], [-5.38, 9.41, 10.85], [-1.44, 2.35, 10.85], [-2.71, 4.8, 10.83], [-3.88, 7.15, 10.85], [-2.67, 9.54, 10.82], [1.24, 2.47, 10.82], [-1.13, 7.22, 10.75], [0.14, 9.48, 10.76], [4.07, 2.48, 10.82], [2.61, 4.72, 10.8], [-0.05, 4.82, 10.63]], "top_of_the_easiest_route_A": [[-4.16, 4.31, 20.25], [-6.24, 6.51, 20.22], [3.75, 3.62, 20.25], [2.49, 8.67, 20.22], [1.67, 5.8, 20.26], [0.85, 2.87, 20.22], [0.4, 10.81, 20.25], [-0.45, 7.92, 20.26], [-1.23, 5.02, 20.26], [-7.48, 11.51, 20.22], [-2.53, 10.08, 20.22], [-3.35, 7.19, 20.22], [-5.41, 9.37, 20.2], [-2.44, 3.79, 21.71], [-4.62, 5.99, 21.71], [5.4, 3.12, 21.71], [-6.66, 8.22, 21.67], [3.34, 5.36, 21.71], [-2.89, 11.74, 21.71], [-8.73, 10.37, 21.71], [1.23, 7.56, 21.71], [0.52, 4.52, 21.71], [-5.78, 11.02, 21.67], [-0.91, 9.58, 21.71], [-1.76, 6.65, 21.71], [-3.8, 8.86, 21.67], [-4.06, 8.63, 0.07], [-0.05, 1.54, 0.07], [-1.35, 3.87, 0.1], [-2.65, 6.15, 0.1], [-1.39, 8.6, 0.1], [2.66, 1.69, 0.11], [1.4, 4.0, 0.1], [-0.0, 6.24, 0.09], [1.24, 8.59, 0.1], [5.3, 1.58, 0.25], [4.12, 3.98, 0.25], [2.72, 6.27, 0.1], [4.09, 8.56, 0.07], [8.02, 1.46, 0.11], [6.79, 3.8, 0.25], [5.54, 6.21, 0.11], [-2.59, 3.74, 13.06], [-4.66, 5.93, 13.01], [5.29, 3.02, 13.12], [-6.68, 8.16, 13.08], [3.3, 5.32, 13.07], [2.44, 2.31, 13.08], [2.02, 10.31, 13.05], [1.13, 7.48, 13.07], [0.44, 4.46, 13.08], [-5.85, 10.98, 13.07], [-0.95, 9.51, 13.06], [-1.8, 6.62, 13.08], [-3.82, 8.81, 13.09], [-4.21, 4.27, 14.54], [4.53, 6.47, 14.54], [3.7, 3.57, 14.54], [2.44, 8.64, 14.53], [1.62, 5.75, 14.51], [0.8, 2.82, 14.56], [0.34, 10.75, 14.54], [-0.5, 7.87, 14.54], [-1.29, 4.97, 14.52], [-2.11, 2.11, 14.54], [-2.56, 10.04, 14.56], [-3.4, 7.14, 14.54], [-5.45, 9.32, 14.57], [-2.53, 3.8, 15.94], [-4.62, 5.96, 15.94], [5.37, 3.09, 15.96], [-6.7, 8.14, 15.95], [3.29, 5.26, 15.95], [2.46, 2.37, 15.96], [2.03, 10.3, 15.94], [1.2, 7.42, 15.94], [0.38, 4.53, 15.95], [-5.86, 11.01, 15.95], [-0.89, 9.57, 15.95], [-1.71, 6.68, 15.95], [-3.79, 8.85, 15.96], [-4.19, 4.3, 17.39], [-6.27, 6.46, 17.38], [3.72, 3.59, 17.39], [2.46, 8.63, 17.38], [1.63, 5.75, 17.39], [0.81, 2.87, 17.39], [0.38, 10.78, 17.39], [-0.45, 7.9, 17.39], [-1.27, 5.01, 17.39], [-7.52, 11.5, 17.38], [-2.53, 10.07, 17.39], [-3.36, 7.17, 17.39], [-5.44, 9.34, 17.38], [-2.51, 3.82, 18.82], [-4.59, 5.99, 18.82], [5.39, 3.11, 18.83], [-6.68, 8.16, 18.81], [3.31, 5.28, 18.83], [-2.93, 11.76, 18.82], [-8.76, 10.32, 18.82], [1.22, 7.44, 18.83], [0.41, 4.56, 18.83], [-5.84, 11.04, 18.81], [-0.86, 9.59, 18.83], [-1.68, 6.7, 18.83], [-3.76, 8.87, 18.81], [-5.39, 9.39, 2.24], [-1.36, 2.33, 2.25], [-2.67, 4.68, 2.27], [-4.01, 7.07, 2.26], [-2.7, 9.43, 2.26], [1.34, 2.37, 2.27], [0.02, 4.7, 2.22], [-1.34, 7.05, 2.23], [0.0, 9.39, 2.28], [4.04, 2.39, 2.32], [2.74, 4.72, 2.27], [1.38, 7.05, 2.22], [2.73, 9.36, 2.26], [6.77, 2.32, 2.33], [5.47, 4.72, 2.33], [4.12, 7.04, 2.26], [4.1, 8.61, 4.38], [8.15, 1.57, 4.39], [6.81, 3.93, 4.4], [5.46, 6.29, 4.38], [-4.02, 8.63, 4.38], [0.02, 1.59, 4.37], [-1.31, 3.93, 4.38], [-2.66, 6.29, 4.37], [-1.32, 8.63, 4.37], [2.72, 1.61, 4.39], [1.38, 3.94, 4.37], [0.04, 6.28, 4.35], [1.39, 8.62, 4.39], [5.43, 1.59, 4.43], [4.1, 3.94, 4.43], [2.75, 6.28, 4.38], [2.77, 9.41, 6.55], [6.83, 2.39, 6.55], [5.48, 4.74, 6.54], [4.14, 7.06, 6.55], [-5.36, 9.42, 6.54], [-1.31, 2.38, 6.55], [-2.63, 4.76, 6.51], [-3.98, 7.09, 6.54], [-2.65, 9.44, 6.55], [1.38, 2.39, 6.54], [0.05, 4.74, 6.51], [-1.29, 7.11, 6.53], [0.07, 9.44, 6.56], [4.11, 2.4, 6.57], [2.77, 4.72, 6.54], [1.43, 7.07, 6.52], [4.16, 8.62, 8.65], [8.14, 1.58, 8.7], [6.87, 4.0, 8.58], [5.54, 6.28, 8.66], [-3.98, 8.68, 8.66], [0.02, 1.61, 8.65], [-1.31, 3.97, 8.64], [-2.6, 6.38, 8.65], [-1.27, 8.72, 8.64], [2.72, 1.65, 8.66], [1.38, 3.95, 8.61], [0.09, 6.34, 8.58], [1.47, 8.62, 8.66], [5.51, 1.69, 8.71], [4.2, 3.96, 8.74], [2.83, 6.26, 8.62], [2.84, 9.24, 10.87], [4.23, 6.9, 10.83], [-5.34, 9.4, 10.82], [-1.47, 2.46, 10.84], [-2.5, 4.95, 10.8], [-3.85, 7.17, 10.83], [-2.63, 9.53, 10.82], [1.2, 2.46, 10.83], [0.02, 4.84, 10.65], [-1.07, 7.32, 10.78], [0.28, 9.59, 10.8], [4.07, 2.4, 10.9], [2.68, 4.64, 10.76], [1.52, 6.97, 10.66], [6.22, 3.7, 10.92]]}, "notes_on_the_results": {"doubts": ["For Cu in place of Ru, with one Ru vacancy, at the interface: the host can rebuild around it into a structure that is 0.50 eV lower in r²SCAN, at the relaxations' settings. That was set aside, so its forms here are only metastable, and a route through rebuilt ones might have a lower top."]}, "run_times": ["search for forms and paths on the learned potential PET-MAD, 16 runs (95 to 187 atoms): 2 to 3,589 s each on 8 vCPUs (AMD EPYC, Intel Xeon).", "search for forms and paths on the learned potential PET-MAD, 2 runs (186 to 188 atoms): 2,182 to 10,632 s each on 16 vCPUs (AMD EPYC).", "r²SCAN relaxations of forms, paths and saddles in the DFT code, 35 runs (186 to 187 atoms): 290 to 2,654 s each on 16 vCPUs (AMD EPYC, AMD EPYC 9755, Intel Xeon, Intel Xeon 6975P-C, Intel Xeon Platinum 8175M).", "r²SCAN single point, with a search for lower electronic states, in the DFT code, 6 runs (186 to 187 atoms): 98 to 111 s each on one H100.", "PBEsol stresses of the perfect crystal, for its lattice, in the DFT code (2 atoms): 13 s on 16 vCPUs (AMD EPYC).", "PBEsol single point, with a search for lower electronic states, in the DFT code, 3 runs (186 to 187 atoms): 48 to 50 s each on one H100.", "RPBE stresses of the perfect crystal, for its lattice, in the DFT code (2 atoms): 13 s on 16 vCPUs (AMD EPYC).", "RPBE single point, with a search for lower electronic states, in the DFT code, 3 runs (186 to 187 atoms): 51 to 60 s each on one H100.", "r²SCAN single point, with a search for lower electronic states, in the DFT code (187 atoms): 1,473 s on 16 vCPUs (AMD EPYC).", "PBEsol single point, with a search for lower electronic states, in the DFT code (187 atoms): 732 s on 16 vCPUs (AMD EPYC).", "RPBE single point, with a search for lower electronic states, in the DFT code (187 atoms): 867 s on 16 vCPUs (AMD EPYC).", "r²SCAN relaxations of forms, paths and saddles in the DFT code, 7 runs (95 to 96 atoms): 172 to 1,282 s each on 8 vCPUs (AMD EPYC, Intel Xeon).", "r²SCAN single point, with a search for lower electronic states, in the DFT code, 6 runs (95 to 96 atoms): 584 to 2,326 s each on 8 vCPUs (AMD EPYC, Intel Xeon).", "PBEsol single point, with a search for lower electronic states, in the DFT code, 5 runs (95 to 96 atoms): 355 to 711 s each on 8 vCPUs (AMD EPYC, Intel Xeon).", "RPBE single point, with a search for lower electronic states, in the DFT code, 5 runs (95 to 96 atoms): 338 to 1,721 s each on 8 vCPUs (AMD EPYC, Intel Xeon)."]}